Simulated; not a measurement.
{"formula": "FrTl(SO4)2", "space_group": "R-3", "property": "band gap", "method": {"name": "HSE06, without phonons or spin–orbit coupling, but for the values that name the coupling", "program": "dft", "known_error": "In our tests on crystals other than halides to which it gave 4 to 6 eV, HSE06 missed 14 measured band gaps by 0.4 eV on average, nearly always too narrow, and 28 edges of absorption by as much, either way."}, "notes": ["HSE06's band edges were sought on its k-mesh, at points where the ground state's bands lie at or near their edges, and where its own levels pointed to a narrower gap. So a place that symmetry doesn't fix is usually taken from those bands, and is only rough.", "The change that spin–orbit coupling makes to the gap is from HSE06 made self-consistent with it.", "Coordinates of k are in the reciprocal axes of the conventional cell.", "The remaining notes are on the crystal's structure and ground state.", "Nearly all the compounds of Fr from which the hull is built are copies of like elements' compounds, so a missing competing phase is likelier than usual."], "structure": {"cell": {"a": 5.034, "c": 27.426}, "sites": [["Fr", "3a", 0, 0, 0], ["Tl", "3b", 0, 0, 0.5], ["S", "6c", 0, 0, 0.2334], ["O", "6c", 0, 0, 0.2864], ["O", "18f", 0.0051, 0.2819, 0.2151]], "relaxed_in": "r²SCAN", "starting_structure": "a guess, made by putting other elements into another crystal's structure, with its cell estimated from like compounds, by learned potentials and a fit to DFT's volumes"}, "values": {"band_gap_eV": 4.29, "gap_type": "indirect", "valence_top_at": "zone-boundary point k = (0, 0, 1.5)", "conduction_bottom_at": "Γ", "least_direct_gap_eV": 4.4, "least_direct_gap_at": "near k = (0, 0.04, 0.58)", "band_gap_with_spin_orbit_eV": 4.25, "least_direct_gap_with_spin_orbit_eV": 4.37}, "ground_state": {"method": "r²SCAN", "program": "dft", "energy_above_hull_meV_per_atom": 0, "band_gap_eV": 3.13, "band_gap_with_spin_orbit_eV": 3.1, "magnetic_order": "none"}, "run_times": {"this_property": ["HSE06 single point with band energies, 2 runs (12 atoms, bands at 2 k-points): 7 s (32 k-points) and 11 s (25 k-points) on 16 vCPUs.", "HSE06+SOC single point with band energies (12 atoms, 25 k-points, bands at 2 k-points): 3.8 min on 32 vCPUs (Intel Xeon).", "Together these used 2.1 vCPU-hours."]}}